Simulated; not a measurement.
{"material": "Im-3m Nb(110) on P6₃/mmc BN(0001)", "family": "metals on semiconductors and insulators", "design": {"substrate": "BN", "film": "Nb", "fit": 1}, "method": "One abrupt interface between two stoichiometric slabs in vacuum, at 0 K, with the film strained to the substrate. Each crystal was relaxed beforehand in r²SCAN+rVV10 in VASP. The learned potential PET-MAD ranked its faces and endings, and with D3 chose the arrangement, and but for a ferromagnet set the film's thinning and inner displacements and each slab's far face, which DFT holds as they are. r²SCAN+rVV10 in our DFT code (PAW, 480 eV, dipole correction) relaxed up to 6 Å on each side of the interface, and the same atoms of each slab alone, for up to three pairs of endings. The values are those of the pair with the highest work of separation less what its two cuts cost in the potential. Band edges are those of the unstrained bulk crystals in HSE06, plus any spin–orbit shift from r²SCAN in VASP, lined up by the atoms' potentials in each slab's middle, and followed to the interface along any field there.", "check_against_measurements": {"summary": "The barriers were compared with published measurements on 249 pairs, whatever face was measured and with a pair's two barriers related by its measured gap, and were 0.45 eV off for electrons and 0.53 for holes (root mean square), with the largest misses on wide gaps. Their differences between two substrates under one metal beat predicting none, though for electrons only narrowly without the gaps of over 5 eV, but those between two metals on one substrate didn't: they were 0.44 eV off against 0.38, though 70% of those measured at 0.2 eV or more had the right sign. The works were compared with those of 62 pairs, mostly from liquid drops on ceramics or glass and then raised by 28% (the median by which the solid metals' calculated surface energies exceed their liquids' measured surface tensions), and were 0.76 J/m² too high on average, most of all on nitrides, SiC and diamond, and their differences were worse than predicting none (1.04 against 0.54 J/m²). The dipole is unchecked. Where two metals' barriers were calculated to differ by 0.65 eV or more, the measured difference was typically a third of that, so a ranking of metals is the calculation's, and may not hold in real contacts. The 25 electron barriers that were calculated at 0.6 eV or less, with 1.5 eV or more for holes, were 0.5 eV too low on average. About a fifth of the library was added after this comparison: most of its magnets, ordered alloys and semimetals, every crystal of over 24 atoms, and those with Pr, Nd or a noble gas. Eleven electron barriers with those metals, seven of them Cr's, were then 0.77 eV off, or 0.43 without Cr on BN, which was 2.2 eV too low. Three more were stopped unfinished.", "properties": {"electron barrier": {"bar": "missed, with an error in a change of substrate of 0.63 eV, against a bar of 0.40 and 1.31 for predicting no change", "least_change_taken_as_resolved": "0.65 eV"}, "hole barrier": {"bar": "missed, with an error in a change of substrate of 0.80 eV, against a bar of 0.40 and 1.71 for predicting no change", "least_change_taken_as_resolved": "0.8 eV"}}, "failed": {"a barrier's change between two metals on one substrate": "an error of 0.44 eV, against a bar of 0.40 and 0.38 for predicting no change", "work of separation": "an error in a change of 1.04 J/m², against a bar of 0.45 and 0.54 for predicting no change"}}, "known_limit": "Against measurements of liquid metals on crystals with a gap, this method's works of separation did worse than predicting no change. They are those of ideal, clean faces, and can be many times the measured ones, above all on diamond, SiC and nitrides.", "warnings": ["Nothing tests whether the two crystals would react, or whether this interface could be grown. Other faces, endings or oxygen contents can give very different values."], "substrate": {"formula": "BN", "space_group": "P6_3/mmc", "lattice_lengths_A": [2.502, 2.502, 6.471], "face": "(0001)", "cells_in_the_ending": 1, "outer_planes_before_relaxing": "BN, BN at 3.2 Å", "hse06_gap_eV": 5.52, "spin_orbit_coupling_included": false, "bare_ionisation_energy_eV": 6.58, "bare_electron_affinity_eV": 1.07}, "film": {"formula": "Nb", "space_group": "Im-3m", "lattice_lengths_A": [3.294, 3.294, 3.294], "face": "(110)", "cells_in_the_ending": 1, "outer_planes_before_relaxing": "Nb, Nb at 2.3 Å", "bare_work_function_eV": 4.7}, "fit": "8 cells of Nb(110) on 11 of BN(0001), with [001] along [5-4-10], in 59.6 Å² and 172 atoms; the film is strained by +1.8% and −4.5% in the plane and +2.4% along its normal", "values": {"electron_barrier_eV": 2.21, "hole_barrier_eV": 3.31, "work_of_separation_J_per_m2": 0.49, "shortest_distance_across_A": 2.31, "interface_dipole_eV": 1.43}, "standard_errors": {}, "definitions": {"electron_barrier_eV": "The substrate's conduction edge less the Fermi level.", "hole_barrier_eV": "The Fermi level less the substrate's valence edge.", "work_of_separation_J_per_m2": "The energy to part the interface into two relaxed slabs, with the film still strained.", "shortest_distance_across_A": "The shortest distance between an atom of the substrate and one of the film.", "interface_dipole_eV": "How far joining raises the film's levels against the substrate's, from where a common vacuum level puts them."}, "search": ["the learned potential PET-MAD, with D3's dispersion, relaxed 32 placings, and has a work of separation of 0.43 J/m² for this one", "BN ends, before relaxing and in one cell of its face, in BN, BN at 3.2 Å"], "other_endings": [], "bonding": "shortest distance across 2.31 Å (Nb–N, the film's atom first); contacts within 1.17 times their covalent radii and 0.7 Å of both atoms' shortest: Nb–N 11.7 per nm² at 2.31–2.66 Å, Nb–B 26.8 per nm² at 2.51–2.88 Å", "structure": {"cell_A": [[-1.251, 6.501, 0.0], [-8.758, -2.167, 0.0], [0.0, 0.0, 43.2]], "symbols": "B N B N B N B N B N B N B N B N B N B N B N B N B N B N B N B N B N B N B N B N B N B N B N B N B N B N B N B N B N B N B N B N B N B N B N B N B N B N B N B N B N B N B N B N B N B N B N B N B N B N B N B N B N B N B N B N B N B N B N B N B N B N B N B N B N B N Nb Nb Nb Nb Nb Nb Nb Nb Nb Nb Nb Nb Nb Nb Nb Nb Nb Nb Nb Nb Nb Nb Nb Nb Nb Nb Nb Nb Nb Nb Nb Nb Nb Nb Nb Nb Nb Nb Nb Nb", "substrate_atoms": 132, "positions_from_the_learned_potential_A": [[-7.49, 1.44, 7.37], [-6.24, 0.72, 7.37], [-6.27, 0.71, 10.7], [-7.52, 1.44, 10.7], [-7.51, 1.44, 14.07], [-6.26, 0.72, 14.07], [-6.26, 0.72, 17.3], [-7.51, 1.44, 17.3], [-7.5, 1.45, 20.65], [-6.25, 0.73, 20.69], [-6.3, 0.71, 24.17], [-7.57, 1.41, 23.95], [-8.74, 3.61, 7.37], [-7.49, 2.89, 7.37], [-7.52, 2.88, 10.7], [-8.77, 3.6, 10.7], [-8.76, 3.61, 14.07], [-7.51, 2.89, 14.07], [-7.51, 2.89, 17.3], [-8.76, 3.61, 17.3], [-8.75, 3.62, 20.63], [-7.5, 2.9, 20.67], [-7.6, 2.86, 24.2], [-8.83, 3.62, 23.92], [-4.99, 1.44, 7.37], [-3.74, 0.72, 7.37], [-3.76, 0.71, 10.7], [-5.01, 1.44, 10.7], [-5.0, 1.44, 14.07], [-3.75, 0.72, 14.07], [-3.75, 0.72, 17.3], [-5.0, 1.44, 17.3], [-5.0, 1.45, 20.69], [-3.75, 0.73, 20.67], [-3.73, 0.67, 24.29], [-5.01, 1.42, 24.24], [-6.24, 3.61, 7.37], [-4.99, 2.89, 7.37], [-5.01, 2.88, 10.7], [-6.27, 3.6, 10.7], [-6.26, 3.61, 14.07], [-5.0, 2.89, 14.07], [-5.0, 2.89, 17.3], [-6.26, 3.61, 17.3], [-6.25, 3.62, 20.69], [-5.0, 2.9, 20.7], [-5.04, 2.87, 24.25], [-6.32, 3.56, 24.18], [-6.24, -0.72, 7.37], [-6.24, 5.06, 7.37], [-6.27, 5.05, 10.7], [-6.27, -0.73, 10.7], [-6.26, -0.72, 14.07], [-6.26, 5.06, 14.07], [-6.26, 5.06, 17.3], [-6.26, -0.72, 17.3], [-6.25, -0.72, 20.67], [-6.25, 5.06, 20.7], [-6.3, 5.02, 24.38], [-6.3, -0.73, 24.11], [-2.49, 1.44, 7.37], [-1.23, 0.72, 7.37], [-1.26, 0.71, 10.7], [-2.51, 1.44, 10.7], [-2.5, 1.44, 14.07], [-1.25, 0.72, 14.07], [-1.25, 0.72, 17.3], [-2.5, 1.44, 17.3], [-2.5, 1.45, 20.62], [-1.24, 0.73, 20.59], [-1.27, 0.68, 23.65], [-2.49, 1.39, 23.91], [-3.74, 3.61, 7.37], [-2.49, 2.89, 7.37], [-2.51, 2.88, 10.7], [-3.76, 3.6, 10.7], [-3.75, 3.61, 14.07], [-2.5, 2.89, 14.07], [-2.5, 2.89, 17.3], [-3.75, 3.61, 17.3], [-3.75, 3.62, 20.65], [-2.5, 2.9, 20.62], [-2.52, 2.84, 23.93], [-3.76, 3.57, 24.0], [-3.74, -0.72, 7.37], [-3.74, 5.06, 7.37], [-3.76, 5.05, 10.7], [-3.76, -0.73, 10.7], [-3.75, -0.72, 14.07], [-3.75, 5.06, 14.07], [-3.75, 5.06, 17.3], [-3.75, -0.72, 17.3], [-3.75, -0.72, 20.67], [-3.75, 5.06, 20.63], [-3.77, 5.02, 23.93], [-3.76, -0.79, 24.12], [-8.74, -0.72, 7.37], [-7.49, -1.44, 7.37], [-7.52, -1.45, 10.7], [-8.77, -0.73, 10.7], [-8.76, -0.72, 14.07], [-7.51, -1.44, 14.07], [-7.51, -1.44, 17.3], [-8.76, -0.72, 17.3], [-8.75, -0.72, 20.6], [-7.5, -1.44, 20.63], [-7.55, -1.44, 23.89], [-8.79, -0.74, 23.59], [-1.23, 3.61, 7.37], [-8.74, 0.72, 7.37], [-8.77, 0.71, 10.7], [-1.26, 3.6, 10.7], [-1.25, 3.61, 14.07], [-8.76, 0.72, 14.07], [-8.76, 0.72, 17.3], [-1.25, 3.61, 17.3], [-1.25, 3.62, 20.6], [-8.75, 0.73, 20.61], [-8.79, 0.69, 23.74], [-1.29, 3.6, 23.78], [-2.49, 5.78, 7.37], [-1.23, 5.06, 7.37], [-1.26, 5.05, 10.7], [-2.51, 5.77, 10.7], [-2.5, 5.78, 14.07], [-1.25, 5.06, 14.07], [-1.25, 5.06, 17.3], [-2.5, 5.78, 17.3], [-2.5, 5.78, 20.6], [-1.24, 5.06, 20.6], [-1.3, 5.05, 23.76], [-2.55, 5.74, 23.58], [-8.53, 1.0, 35.83], [-8.85, 2.63, 33.55], [-8.53, 1.01, 31.16], [-8.84, 2.6, 28.74], [-8.45, 1.03, 26.33], [-4.15, 2.09, 35.83], [-4.47, 3.72, 33.55], [-4.15, 2.09, 31.16], [-4.45, 3.72, 28.82], [-4.21, 2.02, 26.51], [-2.28, 4.25, 35.83], [-2.59, 5.88, 33.55], [-2.28, 4.26, 31.16], [-2.58, 5.88, 28.72], [-2.31, 4.2, 26.33], [-9.16, 4.25, 35.83], [-8.22, -0.62, 33.55], [-9.16, 4.26, 31.16], [-8.25, -0.64, 28.73], [-9.17, 4.11, 26.36], [-6.66, 3.17, 35.83], [-6.97, 4.8, 33.55], [-6.66, 3.17, 31.16], [-6.99, 4.79, 28.83], [-6.58, 3.22, 26.5], [-4.78, 5.34, 35.83], [-3.84, 0.46, 33.55], [-4.78, 5.34, 31.16], [-3.84, 0.48, 28.82], [-4.75, 5.42, 26.44], [-1.65, 1.0, 35.83], [-1.96, 2.63, 33.55], [-1.65, 1.01, 31.16], [-1.95, 2.64, 28.72], [-1.69, 1.05, 26.3], [-6.03, -0.08, 35.83], [-6.34, 1.55, 33.55], [-6.03, -0.08, 31.16], [-6.36, 1.52, 28.84], [-6.1, -0.22, 26.49]], "relaxed_positions_A": [[-7.49, 1.44, 7.37], [-6.24, 0.72, 7.37], [-6.27, 0.71, 10.7], [-7.52, 1.44, 10.7], [-7.51, 1.44, 14.07], [-6.26, 0.72, 14.07], [-6.26, 0.72, 17.3], [-7.51, 1.44, 17.3], [-7.52, 1.43, 20.59], [-6.27, 0.7, 20.62], [-6.3, 0.7, 24.03], [-7.58, 1.4, 23.88], [-8.74, 3.61, 7.37], [-7.49, 2.89, 7.37], [-7.52, 2.88, 10.7], [-8.77, 3.6, 10.7], [-8.76, 3.61, 14.07], [-7.51, 2.89, 14.07], [-7.51, 2.89, 17.3], [-8.76, 3.61, 17.3], [-8.78, 3.59, 20.56], [-7.53, 2.87, 20.6], [-7.6, 2.85, 24.15], [-8.82, 3.62, 23.84], [-4.99, 1.44, 7.37], [-3.74, 0.72, 7.37], [-3.76, 0.71, 10.7], [-5.01, 1.44, 10.7], [-5.0, 1.44, 14.07], [-3.75, 0.72, 14.07], [-3.75, 0.72, 17.3], [-5.0, 1.44, 17.3], [-5.02, 1.43, 20.63], [-3.77, 0.7, 20.61], [-3.74, 0.66, 24.17], [-5.01, 1.4, 24.13], [-6.24, 3.61, 7.37], [-4.99, 2.89, 7.37], [-5.01, 2.88, 10.7], [-6.27, 3.6, 10.7], [-6.26, 3.61, 14.07], [-5.0, 2.89, 14.07], [-5.0, 2.89, 17.3], [-6.26, 3.61, 17.3], [-6.27, 3.59, 20.62], [-5.02, 2.87, 20.63], [-5.05, 2.86, 24.22], [-6.33, 3.55, 24.13], [-6.24, -0.72, 7.37], [-6.24, 5.06, 7.37], [-6.27, 5.05, 10.7], [-6.27, -0.73, 10.7], [-6.26, -0.72, 14.07], [-6.26, 5.06, 14.07], [-6.26, 5.06, 17.3], [-6.26, -0.72, 17.3], [-6.27, -0.74, 20.6], [-6.27, 5.04, 20.62], [-6.3, 5.01, 24.35], [-6.3, -0.73, 24.0], [-2.49, 1.44, 7.37], [-1.23, 0.72, 7.37], [-1.26, 0.71, 10.7], [-2.51, 1.44, 10.7], [-2.5, 1.44, 14.07], [-1.25, 0.72, 14.07], [-1.25, 0.72, 17.3], [-2.5, 1.44, 17.3], [-2.52, 1.43, 20.57], [-1.27, 0.7, 20.54], [-1.28, 0.67, 23.56], [-2.5, 1.38, 23.83], [-3.74, 3.61, 7.37], [-2.49, 2.89, 7.37], [-2.51, 2.88, 10.7], [-3.76, 3.6, 10.7], [-3.75, 3.61, 14.07], [-2.5, 2.89, 14.07], [-2.5, 2.89, 17.3], [-3.75, 3.61, 17.3], [-3.77, 3.59, 20.6], [-2.52, 2.87, 20.57], [-2.52, 2.83, 23.91], [-3.76, 3.56, 24.01], [-3.74, -0.72, 7.37], [-3.74, 5.06, 7.37], [-3.76, 5.05, 10.7], [-3.76, -0.73, 10.7], [-3.75, -0.72, 14.07], [-3.75, 5.06, 14.07], [-3.75, 5.06, 17.3], [-3.75, -0.72, 17.3], [-3.77, -0.74, 20.61], [-3.77, 5.04, 20.58], [-3.76, 5.01, 23.9], [-3.76, -0.8, 24.07], [-8.74, -0.72, 7.37], [-7.49, -1.44, 7.37], [-7.52, -1.45, 10.7], [-8.77, -0.73, 10.7], [-8.76, -0.72, 14.07], [-7.51, -1.44, 14.07], [-7.51, -1.44, 17.3], [-8.76, -0.72, 17.3], [-8.78, -0.74, 20.55], [-7.52, -1.46, 20.56], [-7.55, -1.44, 23.77], [-8.79, -0.75, 23.5], [-1.23, 3.61, 7.37], [-8.74, 0.72, 7.37], [-8.77, 0.71, 10.7], [-1.26, 3.6, 10.7], [-1.25, 3.61, 14.07], [-8.76, 0.72, 14.07], [-8.76, 0.72, 17.3], [-1.25, 3.61, 17.3], [-1.27, 3.59, 20.55], [-8.78, 0.7, 20.55], [-8.8, 0.68, 23.67], [-1.29, 3.59, 23.76], [-2.49, 5.78, 7.37], [-1.23, 5.06, 7.37], [-1.26, 5.05, 10.7], [-2.51, 5.77, 10.7], [-2.5, 5.78, 14.07], [-1.25, 5.06, 14.07], [-1.25, 5.06, 17.3], [-2.5, 5.78, 17.3], [-2.52, 5.76, 20.55], [-1.27, 5.04, 20.55], [-1.3, 5.05, 23.72], [-2.55, 5.74, 23.53], [-8.49, 1.03, 35.76], [-8.8, 2.65, 33.49], [-8.49, 1.03, 31.09], [-8.8, 2.64, 28.67], [-8.45, 1.12, 26.29], [-4.11, 2.11, 35.76], [-4.42, 3.74, 33.49], [-4.11, 2.11, 31.09], [-4.39, 3.74, 28.75], [-4.14, 2.02, 26.4], [-2.23, 4.28, 35.76], [-2.55, 5.9, 33.49], [-2.24, 4.28, 31.09], [-2.54, 5.9, 28.71], [-2.28, 4.2, 26.26], [-9.12, 4.28, 35.76], [-8.18, -0.6, 33.49], [-9.12, 4.28, 31.09], [-8.21, -0.6, 28.71], [-9.19, 4.13, 26.34], [-6.61, 3.19, 35.76], [-6.93, 4.82, 33.49], [-6.61, 3.2, 31.09], [-6.93, 4.83, 28.72], [-6.57, 3.3, 26.41], [-4.74, 5.36, 35.76], [-3.8, 0.49, 33.49], [-4.74, 5.36, 31.09], [-3.8, 0.5, 28.72], [-4.73, 5.48, 26.4], [-1.61, 1.03, 35.76], [-1.92, 2.65, 33.49], [-1.61, 1.03, 31.09], [-1.91, 2.65, 28.66], [-1.62, 1.07, 26.33], [-5.99, -0.06, 35.76], [-6.3, 1.57, 33.49], [-5.99, -0.05, 31.09], [-6.31, 1.56, 28.76], [-6.11, -0.21, 26.43]], "largest_force_eV_per_A": 0.046}, "run_times": ["structure search with the learned potential PET-MAD and D3 (172 atoms): 741 s on 16 vCPUs (AMD EPYC).", "r²SCAN+rVV10 potentials and edges of a bulk crystal in our DFT code (4 atoms): 3 s on 16 vCPUs (AMD EPYC).", "HSE06 band edges of a bulk crystal in our DFT code (4 atoms): 4 s on 16 vCPUs (AMD EPYC).", "r²SCAN+rVV10 relaxation of a slab in our DFT code, 3 runs (40 to 172 atoms): 24 to 409 s each on 16 vCPUs (AMD EPYC, Intel Xeon).", "r²SCAN+rVV10 single point of a slab in our DFT code, 3 runs (40 to 172 atoms): 14 to 254 s each on 16 vCPUs (AMD EPYC)."]}